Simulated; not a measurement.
{"subject": "Diffusion of C along the Σ5 (210)[001] symmetric tilt boundary of Ag (fcc)", "series": ["Solutes and the host's own atoms diffusing along the Σ5 (210)[001] symmetric tilt boundary of Ag (fcc), in which the moving element changes", "Diffusion of C along grain boundaries of Ag (fcc), in which the boundary changes", "Diffusion of C along the Σ5 (210)[001] symmetric tilt boundary of metals, in which the host changes"], "method": "Plane-wave PAW r²SCAN, at a cutoff of 420 eV, with no spin–orbit coupling, zero-point energy, tunnelling or entropy. The periodic cell has 116 sites and one defect, 8.2 Å from its images. Its size is fixed, as are the atoms at its second boundary, 13.6 Å away. The perfect crystal's cell has 108 sites, and meshes that are about as dense. A learned potential proposed the defect's forms and the hops between them, some of several atoms at once, within about 4.5 Å of the boundary. An optimiser of ours then relaxed on r²SCAN's forces the forms that might be lowest, and the forms and saddles of the lowest routes, aiming at 0.03 eV/Å, on 5 k-points and with a Gaussian smearing of 0.25 eV. Those runs had no spin. Hops in which atoms pass from site to site in a ring round the cell were left out. Each relaxed hop was traced from end to end, in steps that move no atom by more than about 1 Å, so a short one may have no points but its ends and its top. No frequencies were calculated. Each energy is a single point on 27 k-points, with a search for lower electronic states, extrapolated from a smearing of 0.15 eV. There the program solves a few k-points and interpolates to the rest, and the search's trials take a coarser mesh. The other methods are such single points on r²SCAN's deciding structures, on 27 k-points, scaled to their own volume of Ag: PBEsol (390 eV, lengths × 0.9869) and RPBE (390 eV, lengths × 1.0255). Lengths, charges and moments are r²SCAN's. A route is a chain of hops that carries C on without end, at least partly along the named direction, and its migration barrier is its highest point over that defect's lowest form. Each activation energy counts from the lowest state in its own cell, so where the boundary binds the mover it can have a higher one than the crystal and still carry more. An activation energy adds the cost of forming that defect from the lowest state of C in the same cell, with the host's atoms taken from or given to the perfect crystal. C was made to travel only as an interstitial.", "known_errors": "In random cases without a gap, a second search, twice as hard and on another potential, changed the easiest direction's value by 0.03 eV on average (2% of the mean value), and by over 0.1 eV in 4 of 32, and the other direction's by 0.02 eV on average (1% of the mean value), and by over 0.1 eV in 3 of 32. In tests, mostly of metals' grain boundaries, a new search in a cell of about twice the area changed the easiest direction's value by 0.15 eV on average (8% of the mean value), and by over 0.1 eV in 7 of 12, and the other direction's by 0.13 eV on average (6% of the mean value), and by over 0.1 eV in 3 of 11. One ordered boundary or interface at 0 K isn't a real one, which is more disordered and has many routes.", "lab_check": "This sort missed its lab check, of activation energies in metals. Differences between guests in one metal were off by 0.41 eV, or 148% of their measured size. Differences between metals' self-diffusion were off by 0.50 eV, or 54% of their measured size. Most guests' measurements are of the triple product, which includes segregation, and were compared with the route's top over the guest in the perfect crystal. The median of three of our higher-energy boundaries stood for a polycrystal. Each was taken in its easiest direction, though a real polycrystal needs the harder ones too.", "clean_boundary": {"method": "r²SCAN", "crystal": "fcc", "sigma": 5, "disorientation_deg": 36.87, "energy_J_m2": 0.581, "excess_volume_A": 0.32, "work_of_separation_J_m2": 1.65, "roomiest_hole_radius_A": 2.2, "roomiest_hole_radius_in_the_bulk_A": 2.05, "repeat_in_coincidence_cells": 4, "found_by": "A search of 2,314 trials on interatomic potentials, ranked by the learned PET-MAD, varied the grains' slide, the boundary's number of atoms and its repeat, at the crystal's composition. r²SCAN relaxed the lowest candidates, and this is the lowest of those that ended soundly, or the simplest that ties with it. Another form lies within 3% of its energy."}, "in_the_perfect_crystal": [{"defect": "C on a site", "searched": {"PET-MAD": {"starts": 5, "forms": 1}, "r²SCAN": {"forms": 1}}, "forms": [{"form": "A", "C": {"neighbours_A": {"Ag": [2.14, 2.14, 2.14, 2.14, 2.23]}, "next_atom_beyond_those_A": 3.48, "Voronoi_volume_A3": 14.0, "from_the_nearest_Ag_site_A": 1.94, "Bader_charge_e": -0.68}, "over_the_lowest_form_eV": {"r²SCAN": 0.0}}], "lowest_form_over_the_lowest_state_of_C_here_eV": {"r²SCAN": 0.81, "PBEsol": 0.91, "RPBE": 0.65}}, {"defect": "C as an interstitial", "searched": {"PET-MAD": {"starts": 23, "forms": 2, "paths": 8}, "r²SCAN": {"forms": 2, "paths": 1, "further_tops_looked_at": 2}}, "forms": [{"form": "A", "C": {"neighbours_A": {"Ag": [2.17, 2.17, 2.18, 2.18, 2.18, 2.18]}, "next_atom_beyond_those_A": 3.58, "Voronoi_volume_A3": 10.3, "Bader_charge_e": -0.75}, "over_the_lowest_form_eV": {"r²SCAN": 0.0}}, {"form": "B", "C": {"neighbours_A": {"Ag": [2.04, 2.05, 2.06, 2.06]}, "next_atom_beyond_those_A": 3.36, "Voronoi_volume_A3": 12.8, "Bader_charge_e": -0.62}, "over_the_lowest_form_eV": {"r²SCAN": 0.84}}], "lowest_form_over_the_lowest_state_of_C_here_eV": {"r²SCAN": 0.0, "PBEsol": 0.0, "RPBE": 0.0}, "main_hops": [{"hop": 1, "between_forms": ["A", "B"], "atoms_that_move_A": [["C", 1.74]], "C_at_the_top": {"neighbours_A": {"Ag": [2.04, 2.05, 2.06, 2.06]}, "next_atom_beyond_those_A": 3.36, "Voronoi_volume_A3": 12.8, "Bader_charge_e": -0.62}, "top": "Its higher end, as no barrier was found between the two.", "top_over_its_two_ends_eV": {"r²SCAN": [0.85, 0.01]}, "top_over_the_lowest_form_eV": {"r²SCAN": 0.85}}], "lowest_route_in_any_direction": {"hops_in_a_repeat": 2, "repeat_A": 2.9, "highest_hop": 1, "migration_barrier_eV": {"r²SCAN": 0.85, "PBEsol": 0.94, "RPBE": 0.71}}}], "at_the_boundary": [{"defect": "C on a site", "searched": {"PET-MAD": {"starts": 35, "forms": 19}, "r²SCAN": {"forms": 6}}, "forms": [{"form": "A", "C": {"height_A": 0.82, "neighbours_A": {"Ag": [2.31, 2.36, 2.39, 2.4, 2.49, 2.51, 2.69, 2.7, 2.9]}, "next_atom_beyond_those_A": 3.35, "Voronoi_volume_A3": 12.5, "from_the_nearest_Ag_site_A": 0.54, "Bader_charge_e": -0.76}, "host_atoms_well_off_their_sites": 1, "over_the_lowest_form_eV": {"r²SCAN": 0.0}}, {"form": "B", "C": {"height_A": 2.23, "neighbours_A": {"Ag": [2.19, 2.22, 2.25, 2.26, 2.26]}, "next_atom_beyond_those_A": 2.95, "Voronoi_volume_A3": 12.7, "from_the_nearest_Ag_site_A": 1.07, "Bader_charge_e": -0.7}, "host_atoms_well_off_their_sites": 1, "over_the_lowest_form_eV": {"r²SCAN": 0.04}}, {"form": "C", "C": {"height_A": 1.15, "neighbours_A": {"Ag": [2.24, 2.29, 2.3, 2.32, 2.33, 2.33]}, "next_atom_beyond_those_A": 3.48, "Voronoi_volume_A3": 13.7, "from_the_nearest_Ag_site_A": 1.48, "Bader_charge_e": -0.71}, "host_atoms_well_off_their_sites": 2, "over_the_lowest_form_eV": {"r²SCAN": 0.05}}], "lowest_form_over_the_lowest_state_of_C_here_eV": {"r²SCAN": 0.32, "PBEsol": 0.35, "RPBE": 0.3}}, {"defect": "C as an interstitial", "searched": {"PET-MAD": {"starts": 139, "forms": 94, "paths": 786}, "r²SCAN": {"forms": 29, "paths": 14, "further_tops_looked_at": 61}}, "forms": [{"form": "A", "C": {"height_A": 0.93, "neighbours_A": {"Ag": [2.23, 2.25, 2.26, 2.26, 2.27, 2.29]}, "next_atom_beyond_those_A": 3.11, "Voronoi_volume_A3": 11.7, "Bader_charge_e": -0.74}, "over_the_lowest_form_eV": {"r²SCAN": 0.0}}, {"form": "B", "C": {"height_A": 0.95, "neighbours_A": {"Ag": [2.22, 2.25, 2.26, 2.27, 2.27, 2.28]}, "next_atom_beyond_those_A": 3.11, "Voronoi_volume_A3": 11.7, "Bader_charge_e": -0.74}, "host_atoms_well_off_their_sites": 2, "over_the_lowest_form_eV": {"r²SCAN": 0.01}}, {"form": "C", "C": {"height_A": 0.94, "neighbours_A": {"Ag": [2.23, 2.25, 2.26, 2.27, 2.27, 2.28]}, "next_atom_beyond_those_A": 3.12, "Voronoi_volume_A3": 11.7, "Bader_charge_e": -0.75}, "over_the_lowest_form_eV": {"r²SCAN": 0.01}}, {"form": "D", "C": {"height_A": 2.11, "neighbours_A": {"Ag": [2.19, 2.25, 2.31, 2.32, 2.44, 2.44, 2.46]}, "next_atom_beyond_those_A": 3.19, "Voronoi_volume_A3": 11.7, "Bader_charge_e": -0.76}, "over_the_lowest_form_eV": {"r²SCAN": 0.02}}, {"form": "E", "C": {"height_A": 1.21, "neighbours_A": {"Ag": [2.22, 2.25, 2.27, 2.28, 2.36, 2.37]}, "next_atom_beyond_those_A": 3.06, "Voronoi_volume_A3": 12.1, "Bader_charge_e": -0.74}, "over_the_lowest_form_eV": {"r²SCAN": 0.04}}, {"form": "F", "C": {"height_A": 1.21, "neighbours_A": {"Ag": [2.23, 2.25, 2.27, 2.28, 2.35, 2.39]}, "next_atom_beyond_those_A": 3.04, "Voronoi_volume_A3": 12.1, "Bader_charge_e": -0.74}, "host_atoms_well_off_their_sites": 6, "over_the_lowest_form_eV": {"r²SCAN": 0.05}}, {"form": "G", "C": {"height_A": 0.87, "neighbours_A": {"Ag": [2.18, 2.18, 2.25, 2.25, 2.34, 2.58, 2.81]}, "next_atom_beyond_those_A": 3.18, "Voronoi_volume_A3": 12.0, "Bader_charge_e": -0.74}, "over_the_lowest_form_eV": {"r²SCAN": 0.15}}, {"form": "H", "C": {"height_A": 0.82, "neighbours_A": {"Ag": [2.2, 2.21, 2.23, 2.25, 2.35, 2.49]}, "next_atom_beyond_those_A": 3.02, "Voronoi_volume_A3": 12.1, "Bader_charge_e": -0.74}, "host_atoms_well_off_their_sites": 1, "over_the_lowest_form_eV": {"r²SCAN": 0.16}}, {"form": "I", "C": {"height_A": 0.05, "neighbours_A": {"Ag": [2.16, 2.16, 2.2, 2.21, 2.38, 2.48]}, "next_atom_beyond_those_A": 3.22, "Voronoi_volume_A3": 12.2, "Bader_charge_e": -0.73}, "over_the_lowest_form_eV": {"r²SCAN": 0.16}}, {"form": "J", "C": {"height_A": 0.64, "neighbours_A": {"Ag": [2.19, 2.23, 2.24, 2.24, 2.32, 2.38]}, "next_atom_beyond_those_A": 2.93, "Voronoi_volume_A3": 11.9, "Bader_charge_e": -0.72}, "over_the_lowest_form_eV": {"r²SCAN": 0.17}}, {"form": "K", "C": {"height_A": 0.15, "neighbours_A": {"Ag": [2.14, 2.15, 2.17, 2.17, 2.26, 2.71]}, "next_atom_beyond_those_A": 3.35, "Voronoi_volume_A3": 12.2, "Bader_charge_e": -0.71}, "host_atoms_well_off_their_sites": 3, "over_the_lowest_form_eV": {"r²SCAN": 0.23}}, {"form": "L", "C": {"height_A": 0.12, "neighbours_A": {"Ag": [2.13, 2.15, 2.2, 2.21, 2.39, 2.46]}, "next_atom_beyond_those_A": 3.37, "Voronoi_volume_A3": 12.2, "Bader_charge_e": -0.72}, "host_atoms_well_off_their_sites": 5, "over_the_lowest_form_eV": {"r²SCAN": 0.25}}, {"form": "M", "C": {"height_A": 2.13, "neighbours_A": {"Ag": [2.12, 2.12, 2.12, 2.18, 2.2]}, "next_atom_beyond_those_A": 3.27, "Voronoi_volume_A3": 12.3, "Bader_charge_e": -0.69}, "over_the_lowest_form_eV": {"r²SCAN": 0.34}}], "lowest_form_over_the_lowest_state_of_C_here_eV": {"r²SCAN": 0.0, "PBEsol": 0.0, "RPBE": 0.0}, "main_hops": [{"hop": 1, "between_forms": ["L", "I"], "atoms_that_move_A": [["Ag", 1.6], ["Ag", 1.57], ["Ag", 1.56], ["Ag", 1.27], ["Ag", 0.9], ["Ag", 0.86]], "Ag_at_the_top": {"height_A": 0.01, "neighbours_A": {"Ag": [2.73, 2.75, 2.75, 2.77, 2.79, 2.84, 2.85, 2.88]}, "next_atom_beyond_those_A": 3.32, "Voronoi_volume_A3": 18.6, "Bader_charge_e": 0.01}, "top_over_its_two_ends_eV": {"r²SCAN": [0.02, 0.11]}, "top_over_the_lowest_form_eV": {"r²SCAN": 0.27}}, {"hop": 2, "between_forms": ["H", "C"], "atoms_that_move_A": [["C", 2.79], ["Ag", 1.13]], "C_at_the_top": {"height_A": 0.34, "neighbours_A": {"Ag": [2.15, 2.16, 2.17, 2.24, 2.24]}, "next_atom_beyond_those_A": 2.92, "Voronoi_volume_A3": 12.1, "Bader_charge_e": -0.72}, "top_over_its_two_ends_eV": {"r²SCAN": [0.13, 0.28]}, "top_over_the_lowest_form_eV": {"r²SCAN": 0.29}}, {"hop": 3, "between_forms": ["K", "G"], "atoms_that_move_A": [["Ag", 1.47], ["C", 1.42], ["Ag", 1.32], ["Ag", 0.86]], "C_at_the_top": {"height_A": 0.62, "neighbours_A": {"Ag": [2.16, 2.16, 2.22, 2.22, 2.28]}, "next_atom_beyond_those_A": 3.0, "Voronoi_volume_A3": 12.7, "Bader_charge_e": -0.69}, "top_over_its_two_ends_eV": {"r²SCAN": [0.07, 0.15]}, "top_over_the_lowest_form_eV": {"r²SCAN": 0.3}}, {"hop": 4, "between_forms": ["J", "C"], "atoms_that_move_A": [["C", 2.6]], "C_at_the_top": {"height_A": 0.44, "neighbours_A": {"Ag": [2.16, 2.18, 2.19, 2.2]}, "next_atom_beyond_those_A": 2.58, "Voronoi_volume_A3": 12.5, "Bader_charge_e": -0.7}, "top_over_its_two_ends_eV": {"r²SCAN": [0.14, 0.3]}, "top_over_the_lowest_form_eV": {"r²SCAN": 0.31}}, {"hop": 5, "between_forms": ["M", "E"], "atoms_that_move_A": [["C", 1.22]], "C_at_the_top": {"height_A": 1.9, "neighbours_A": {"Ag": [2.12, 2.14, 2.15, 2.17, 2.36]}, "next_atom_beyond_those_A": 2.88, "Voronoi_volume_A3": 12.2, "Bader_charge_e": -0.71}, "top_over_its_two_ends_eV": {"r²SCAN": [0.01, 0.31]}, "top_over_the_lowest_form_eV": {"r²SCAN": 0.35}}, {"hop": 6, "between_forms": ["C", "D"], "atoms_that_move_A": [["C", 2.5]], "C_at_the_top": {"height_A": 1.72, "neighbours_A": {"Ag": [2.11, 2.12, 2.14, 2.21]}, "next_atom_beyond_those_A": 2.66, "Voronoi_volume_A3": 12.7, "Bader_charge_e": -0.69}, "top_over_its_two_ends_eV": {"r²SCAN": [0.37, 0.37]}, "top_over_the_lowest_form_eV": {"r²SCAN": 0.39}}, {"hop": 7, "between_forms": ["M", "D"], "atoms_that_move_A": [["C", 2.43]], "C_at_the_top": {"height_A": 2.23, "neighbours_A": {"Ag": [2.09, 2.09, 2.16, 2.18]}, "next_atom_beyond_those_A": 2.67, "Voronoi_volume_A3": 12.8, "Bader_charge_e": -0.69}, "top_over_its_two_ends_eV": {"r²SCAN": [0.07, 0.39]}, "top_over_the_lowest_form_eV": {"r²SCAN": 0.41}}], "lowest_route_along_[001]": {"highest_hop": 4, "migration_barrier_eV": {"r²SCAN": 0.31, "PBEsol": 0.33, "RPBE": 0.26}}, "lowest_route_along_[1-20]": {"highest_hop": 7, "migration_barrier_eV": {"r²SCAN": 0.41, "PBEsol": 0.48, "RPBE": 0.31}}}], "result": {"in the perfect crystal": {"carried_in_r²SCAN_by": "C as an interstitial", "activation_energy_eV": {"r²SCAN": 0.85, "PBEsol": 0.94, "RPBE": 0.71}}, "along [001]": {"carried_in_r²SCAN_by": "C as an interstitial", "activation_energy_eV": {"r²SCAN": 0.31, "PBEsol": 0.33, "RPBE": 0.26}}, "along [1-20]": {"carried_in_r²SCAN_by": "C as an interstitial", "activation_energy_eV": {"r²SCAN": 0.41, "PBEsol": 0.48, "RPBE": 0.31}}, "segregation_energy_eV_negative_if_bound": {"r²SCAN": -0.34, "PBEsol": -0.44, "RPBE": -0.19}, "easiest_top_over_the_lowest_state_in_the_perfect_crystal_eV": {"r²SCAN": -0.03, "PBEsol": -0.1, "RPBE": 0.07}, "easiest_direction_less_the_perfect_crystal_eV": {"r²SCAN": -0.53, "PBEsol": -0.6, "RPBE": -0.45}, "agreement": "The methods agree on the sign. In r²SCAN, PBEsol and RPBE the activation energy is lower along the boundary. They span 0.15 eV, or 25% of the largest.", "with_the_segregation_energy_counted": {"about": "That difference plus the segregation energy is the change in the activation energy of the flux of C, while it's dilute and in equilibrium with the perfect crystal. A strongly bound one soon fills its sites, and then gains less.", "easiest_direction_less_the_perfect_crystal_eV": {"r²SCAN": -0.87, "PBEsol": -1.04, "RPBE": -0.64}, "agreement": "The methods agree on the sign. In r²SCAN, PBEsol and RPBE that flux has a lower activation energy along the boundary. They span 0.40 eV, or 38% of the largest."}, "log10_rates": {"about": "The common logarithm of (kT/h) exp(−E/kT), per second, with that activation energy as E. The prefactor is assumed, and entropies and correlation are left out, so it may be off by a few powers of ten.", "at_100_C": {"easiest direction": {"r²SCAN": 8.7, "PBEsol": 8.4, "RPBE": 9.4, "spread": 1.0}, "perfect crystal": {"r²SCAN": 1.4, "PBEsol": 0.2, "RPBE": 3.3, "spread": 3.1}}, "at_400_C": {"easiest direction": {"r²SCAN": 10.8, "PBEsol": 10.7, "RPBE": 11.2, "spread": 0.5}, "perfect crystal": {"r²SCAN": 6.8, "PBEsol": 6.1, "RPBE": 7.8, "spread": 1.7}}}}, "structures": {"of": "C as an interstitial, at the boundary, relaxed in r²SCAN", "cell_A": [[8.2101, 0.0, 0.0], [0.0, 9.1792, 0.0], [0.0, 0.0, 27.2499]], "boundary_at_z_A": 13.62, "symbols": "Ag Ag Ag Ag Ag Ag Ag Ag Ag Ag Ag Ag Ag Ag Ag Ag Ag Ag Ag Ag Ag Ag Ag Ag Ag Ag Ag Ag Ag Ag Ag Ag Ag Ag Ag Ag Ag Ag Ag Ag Ag Ag Ag Ag Ag Ag Ag Ag Ag Ag Ag Ag Ag Ag Ag Ag Ag Ag Ag Ag Ag Ag Ag Ag Ag Ag Ag Ag Ag Ag Ag Ag Ag Ag Ag Ag Ag Ag Ag Ag Ag Ag Ag Ag Ag Ag Ag Ag Ag Ag Ag Ag Ag Ag Ag Ag Ag Ag Ag Ag Ag Ag Ag Ag Ag Ag Ag Ag Ag Ag Ag Ag Ag Ag Ag Ag C", "lowest_form_A": [[0.47, 8.31, 0.43], [5.67, 8.31, 0.44], [3.07, 3.77, 0.56], [7.18, 5.92, 0.77], [3.08, 6.4, 1.29], [1.12, 1.72, 1.3], [5.04, 1.73, 1.3], [5.04, 6.32, 25.95], [1.12, 6.31, 25.95], [3.08, 1.81, 25.96], [7.18, 1.33, 26.48], [3.07, 8.36, 26.69], [5.67, 3.72, 26.81], [0.47, 3.72, 26.82], [3.08, 9.09, 2.2], [5.15, 4.59, 2.22], [1.0, 4.59, 2.23], [7.18, 0.13, 2.45], [0.97, 7.33, 3.07], [7.18, 2.82, 3.06], [5.18, 7.33, 3.08], [3.07, 2.73, 3.17], [7.18, 5.54, 3.99], [3.07, 5.52, 4.02], [1.06, 0.92, 4.09], [5.08, 0.92, 4.1], [5.13, 3.68, 4.95], [3.07, 8.24, 4.97], [1.01, 3.68, 4.96], [7.17, 8.25, 5.04], [1.02, 6.44, 5.85], [5.12, 6.44, 5.87], [7.18, 1.84, 5.86], [3.06, 1.84, 5.92], [3.07, 4.61, 6.77], [7.17, 4.61, 6.77], [1.02, 9.17, 6.83], [5.12, 9.17, 6.84], [5.13, 2.77, 7.68], [3.07, 7.35, 7.74], [1.0, 2.77, 7.73], [7.16, 7.34, 7.78], [1.0, 5.53, 8.57], [5.12, 5.54, 8.64], [7.17, 0.93, 8.64], [3.06, 0.93, 8.65], [3.1, 3.68, 9.49], [7.13, 3.7, 9.52], [5.12, 8.26, 9.59], [1.0, 8.25, 9.59], [5.15, 1.89, 10.42], [2.99, 6.48, 10.51], [0.97, 1.8, 10.51], [7.2, 6.41, 10.6], [1.03, 4.47, 11.17], [7.21, 0.01, 11.38], [3.04, 0.07, 11.36], [5.06, 4.67, 11.39], [3.11, 2.82, 12.29], [7.09, 2.94, 12.34], [4.92, 7.4, 12.39], [1.15, 7.88, 12.86], [5.17, 0.9, 13.03], [2.67, 5.42, 13.14], [7.98, 5.39, 13.37], [7.76, 0.93, 14.07], [2.64, 0.84, 14.11], [5.26, 5.37, 14.16], [1.11, 3.21, 14.5], [5.16, 2.77, 14.95], [7.09, 7.5, 14.94], [3.2, 7.41, 14.94], [5.13, 0.09, 15.83], [3.12, 4.61, 15.86], [7.23, 4.54, 15.94], [1.06, 9.05, 16.07], [7.26, 1.81, 16.73], [1.04, 6.36, 16.69], [3.04, 1.85, 16.73], [5.17, 6.43, 16.81], [1.07, 3.64, 17.65], [5.14, 3.64, 17.68], [7.16, 8.24, 17.71], [3.14, 8.24, 17.73], [3.09, 5.49, 18.59], [5.14, 0.92, 18.61], [7.22, 5.49, 18.63], [1.05, 0.92, 18.67], [7.2, 2.74, 19.49], [3.1, 2.74, 19.52], [1.04, 7.34, 19.5], [5.16, 7.33, 19.56], [5.14, 4.57, 20.42], [1.05, 4.57, 20.42], [7.19, 0.0, 20.46], [3.1, -0.0, 20.47], [3.08, 6.42, 21.33], [5.14, 1.83, 21.39], [7.2, 6.42, 21.38], [1.04, 1.84, 21.4], [7.19, 3.65, 22.22], [3.09, 3.64, 22.28], [1.02, 8.26, 22.28], [5.15, 8.26, 22.3], [5.09, 5.5, 23.15], [1.08, 5.5, 23.16], [3.09, 0.92, 23.23], [7.19, 0.94, 23.25], [3.08, 7.32, 24.08], [5.19, 2.73, 24.18], [7.19, 7.4, 24.18], [0.98, 2.74, 24.19], [7.18, 4.72, 24.8], [1.0, 9.18, 25.02], [5.16, 9.17, 25.03], [3.09, 4.5, 25.05], [7.16, 7.34, 12.69]], "top_of_the_easiest_route_A": [[0.47, 8.31, 0.43], [5.67, 8.31, 0.44], [3.07, 3.77, 0.56], [7.18, 5.92, 0.77], [3.08, 6.4, 1.29], [1.12, 1.72, 1.3], [5.04, 1.73, 1.3], [5.04, 6.32, 25.95], [1.12, 6.31, 25.95], [3.08, 1.81, 25.96], [7.18, 1.33, 26.48], [3.07, 8.36, 26.69], [5.67, 3.72, 26.81], [0.47, 3.72, 26.82], [3.09, 9.09, 2.2], [5.16, 4.58, 2.22], [1.01, 4.59, 2.23], [7.19, 0.13, 2.44], [0.98, 7.33, 3.06], [7.2, 2.81, 3.05], [5.2, 7.32, 3.07], [3.08, 2.73, 3.17], [7.2, 5.53, 3.99], [3.1, 5.51, 4.02], [1.09, 0.91, 4.08], [5.1, 0.92, 4.09], [5.16, 3.68, 4.94], [3.1, 8.23, 4.96], [1.04, 3.67, 4.96], [7.2, 8.24, 5.02], [1.05, 6.42, 5.84], [5.16, 6.42, 5.87], [7.22, 1.83, 5.84], [3.1, 1.84, 5.9], [3.12, 4.58, 6.77], [7.2, 4.59, 6.77], [1.07, 9.16, 6.82], [5.15, 9.16, 6.81], [5.17, 2.74, 7.68], [3.12, 7.32, 7.73], [1.06, 2.75, 7.72], [7.22, 7.32, 7.74], [1.07, 5.5, 8.56], [5.16, 5.51, 8.66], [7.23, 0.91, 8.59], [3.11, 0.9, 8.63], [3.15, 3.66, 9.52], [7.18, 3.66, 9.5], [5.17, 8.24, 9.53], [1.09, 8.22, 9.59], [5.18, 1.86, 10.42], [3.06, 6.41, 10.56], [1.09, 1.77, 10.51], [7.29, 6.4, 10.5], [1.04, 4.45, 11.17], [7.27, 0.01, 11.28], [3.13, 0.0, 11.36], [5.16, 4.63, 11.44], [3.18, 2.81, 12.34], [7.15, 2.85, 12.3], [5.27, 7.34, 12.2], [1.05, 7.73, 12.66], [5.28, 0.86, 13.04], [2.5, 5.35, 13.22], [7.71, 5.42, 13.21], [7.95, 0.79, 13.9], [2.63, 0.74, 14.07], [5.08, 5.51, 14.21], [1.05, 3.17, 14.48], [5.03, 2.84, 14.87], [7.08, 7.49, 14.93], [2.91, 7.32, 15.09], [5.08, 0.1, 15.92], [3.01, 4.59, 15.92], [7.16, 4.59, 15.84], [0.98, 9.09, 16.12], [7.2, 1.85, 16.62], [0.91, 6.37, 16.77], [2.98, 1.86, 16.73], [5.11, 6.44, 16.86], [0.96, 3.63, 17.64], [5.11, 3.64, 17.64], [7.1, 8.28, 17.76], [3.07, 8.27, 17.8], [3.02, 5.5, 18.61], [5.1, 0.95, 18.61], [7.14, 5.49, 18.63], [0.99, 0.94, 18.7], [7.14, 2.74, 19.49], [3.05, 2.75, 19.51], [0.97, 7.35, 19.54], [5.11, 7.35, 19.59], [5.09, 4.58, 20.41], [1.0, 4.57, 20.42], [7.15, 0.02, 20.5], [3.06, 0.02, 20.5], [3.04, 6.43, 21.33], [5.11, 1.84, 21.39], [7.17, 6.42, 21.4], [1.0, 1.85, 21.41], [7.16, 3.66, 22.22], [3.06, 3.65, 22.28], [0.99, 8.27, 22.3], [5.13, 8.27, 22.31], [5.07, 5.5, 23.15], [1.06, 5.5, 23.16], [3.06, 0.93, 23.24], [7.17, 0.95, 23.27], [3.06, 7.32, 24.08], [5.17, 2.74, 24.18], [7.18, 7.4, 24.2], [0.96, 2.74, 24.19], [7.17, 4.72, 24.8], [0.99, 9.18, 25.03], [5.15, 9.18, 25.03], [3.08, 4.5, 25.05], [4.58, 8.23, 14.06]]}, "run_times": ["search for forms and paths on the learned potential PET-MAD, 19 runs (108 to 117 atoms): 2 to 394 s each on 8 vCPUs (AMD EPYC, Intel Xeon).", "search for forms and paths on the learned potential PET-MAD (117 atoms): 5,088 s on 16 vCPUs (AMD EPYC).", "force constants on the learned potential PET-MAD, from which DFT's optimiser starts, 19 runs (116 to 117 atoms): 32 to 144 s each on 8 vCPUs (AMD EPYC, Intel Xeon).", "r²SCAN relaxations of forms, paths and saddles in the DFT code, 25 runs (116 to 117 atoms): 9 to 141 s each on one H100.", "r²SCAN single point, with a search for lower electronic states, in the DFT code, 24 runs (108 to 117 atoms): 34 to 49 s each on one H100.", "PBEsol stresses of the perfect crystal, for its lattice, in the DFT code (1 atoms): 7 s on 16 vCPUs (AMD EPYC).", "PBEsol single point, with a search for lower electronic states, in the DFT code, 8 runs (116 to 117 atoms): 20 to 33 s each on one H100.", "RPBE stresses of the perfect crystal, for its lattice, in the DFT code (1 atoms): 5 s on 16 vCPUs (AMD EPYC).", "RPBE single point, with a search for lower electronic states, in the DFT code, 9 runs (108 to 117 atoms): 16 to 29 s each on one H100.", "r²SCAN single point, with a search for lower electronic states, in the DFT code, 2 runs (108 to 116 atoms): 186 to 473 s each on 16 vCPUs (AMD EPYC).", "PBEsol single point, with a search for lower electronic states, in the DFT code, 3 runs (109 to 116 atoms): 83 to 426 s each on 16 vCPUs (AMD EPYC, Intel Xeon 6975P-C).", "RPBE single point, with a search for lower electronic states, in the DFT code, 3 runs (109 to 116 atoms): 89 to 551 s each on 16 vCPUs (AMD EPYC, Intel Xeon).", "r²SCAN relaxations of forms, paths and saddles in the DFT code, 4 runs (108 to 109 atoms): 162 to 379 s each on 8 vCPUs (AMD EPYC).", "PBEsol single point, with a search for lower electronic states, in the DFT code, 2 runs (108 atoms): 23 to 29 s each on one H200.", "RPBE single point, with a search for lower electronic states, in the DFT code (108 atoms): 17 s on one H200.", "r²SCAN single point, with a search for lower electronic states, in the DFT code, 3 runs (109 atoms): 35 to 37 s each on one H200."]}